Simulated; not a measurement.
{"title": "Ordered monolayers of R–PO(OH)₂ (R = benzyl) on bare monoclinic ZrO₂(-111)", "method": "Plane-wave PAW DFT in VASP 6.6.1, at 0 K with no vibrations. rev-vdW-DF2 relaxed the structures, and r²SCAN+rVV10, optB88-vdW and BEEF-vdW are single points on those. The three vdW-DFs use VASP's recommended PAW datasets at 500 eV, and r²SCAN+rVV10 harder ones at 600 eV. The single points have real-space projectors, a dipole correction and on a metal a finer mesh of k-points than the relaxations. Smearing is Gaussian, of 0.15 eV on a metal and otherwise 0.03, and energies are extrapolated to none. At each density, rigid molecules with extended chains were packed from random starts, the learned potential PET-MAD-S with D3 relaxed and varied the best of those, and DFT relaxed the lowest few. The free molecule is the lowest of up to four conformers, with its chain extended. A second search on the potential began from the lowest arrangements of the heads and their protons that it had found with ethyl tails.", "known_errors": "This kind of calculation missed our marks against measured monolayers, each of which was compared at its measured density, or else at the one with the lowest energy per molecule. For 33 layers the change of work function was off by 0.5 to 0.6 eV (69 to 87%, by the functional), mostly too negative, which is about as poor as guessing one value. Only 8 of those were measured from a clean face, and there rev-vdW-DF2 was off by 0.4 eV (56%). The tilts of 22 were off by 23° (109%), mostly too large. The thicknesses of 13 were off by 18%, and the densities of 18 by 19%, both mostly too small. The energies are unchecked. A second, harder search of 55 random layers found a packing over 0.1 eV lower for 3 of them, by up to 0.3 eV (16%). It moved their changes of work function, which depend strongly on the packing, by about 0.14 eV (12%) on average, and by up to 1.6 eV. Finer k-points moved 16 layers' energies by at most 0.02 eV (0.3% on average). The layer is a perfect crystal with at most three molecules in its cell, on a flat face. So small a cell can space the heads unevenly, which overstates a layer's crowding. A real layer has disordered chains, domains and pinholes, and may rebuild the face, as thiolates do on Cu, Ag and Au by binding adatoms. The search started from the stated form of the head, with acidic protons free to move, so another form may be lower. No barrier to forming the layer, or to its falling apart, was calculated. The energies leave out the entropy that a gas loses on binding, and any solvent, so they don't by themselves say which density forms. ", "face": {"name": "bare monoclinic ZrO₂(-111)", "made": "The slab was cut from the bulk crystal, with 3 trilayers, of which the lowest is held. Its back is bare and relaxed. It keeps the lattice constants of r²SCAN+rVV10, and was relaxed again in each layer's own cell."}, "molecule": {"formula": "C₇H₉O₃P", "smiles": "OP(=O)(O)Cc1ccccc1", "R": "benzyl"}, "equation": "R–PO(OH)₂ → RPO₃H* + H*", "notation": "* marks what is on the face, and a negative energy is downhill from the clean face and the gas. The H* is on one of the face's anions. A tilt is from the face's normal, and the thickness runs from the clean face's highest atom to each molecule's highest, both other than H, and is averaged over the cell's molecules. The change of work function is that of the vacuum level over the face, against that under the slab. It leaves out band bending.", "layers": [{"molecules_per_nm²": 4.51, "area_per_molecule_Å²": 22.2, "molecules_in_the_cell": 2, "k_points": "3×3", "energy_of_the_equation_per_molecule_eV": {"rev-vdW-DF2": -2.8, "r²SCAN+rVV10": -3.08, "optB88-vdW": -3.1, "BEEF-vdW": -2.08}, "energy_per_area_in_rev-vdW-DF2_eV_per_nm²": -12.6, "change_of_work_function_eV": {"rev-vdW-DF2": -0.84, "r²SCAN+rVV10": -0.76, "optB88-vdW": -0.83, "BEEF-vdW": -0.73}, "tilt_of_each_tail_degrees": [27, 17], "thickness_Å": 7.4, "each_molecule's_bonds_to_the_face_Å": ["O–Zr 2.11, O–Zr 2.26", "O–Zr 2.25"], "packings_relaxed_with_the_potential": 480, "DFT's_other_packings_above_it_eV_per_molecule": [0.01, 0.1, 0.18], "doubts": ["Some of these results are doubtful; see the notes after them."], "notes_on_the_results": {"doubts": ["A proton has passed between the cell's heads, which hold 0 and 2 acidic H, so the equation gives only their average form."]}}, {"molecules_per_nm²": 2.25, "area_per_molecule_Å²": 44.3, "molecules_in_the_cell": 1, "k_points": "3×3", "energy_of_the_equation_per_molecule_eV": {"rev-vdW-DF2": -3.83, "r²SCAN+rVV10": -4.28, "optB88-vdW": -4.13, "BEEF-vdW": -3.09}, "energy_per_area_in_rev-vdW-DF2_eV_per_nm²": -8.6, "change_of_work_function_eV": {"rev-vdW-DF2": -0.68, "r²SCAN+rVV10": -0.61, "optB88-vdW": -0.67, "BEEF-vdW": -0.58}, "tilt_of_each_tail_degrees": [88], "thickness_Å": 3.7, "each_molecule's_bonds_to_the_face_Å": ["O–Zr 2.14, O–Zr 2.15, O–Zr 2.29"], "packings_relaxed_with_the_potential": 236, "DFT's_other_packings_above_it_eV_per_molecule": [0.11, 0.15], "notes_on_the_results": {"doubts": ["Protons moved as it relaxed. In each cell the molecules have given 2 to the face, where by the equation they give 1. The values are of the relaxed structure."]}}], "between_the_densities": {"molecules_per_nm²_with_the_lowest_energy_per_molecule": {"rev-vdW-DF2": 2.25, "r²SCAN+rVV10": 2.25, "optB88-vdW": 2.25, "BEEF-vdW": 2.25}, "one_density_is_within_0.05_eV_of_the_lowest_in_every_method": true, "energy_of_each_added_molecule_eV": {"from 2.25 to 4.51 per nm²": {"rev-vdW-DF2": -1.8, "r²SCAN+rVV10": -1.9, "optB88-vdW": -2.1, "BEEF-vdW": -1.1}}, "note": "An added molecule's energy is a small difference between two layers, which magnifies their errors several times."}, "structure_of_one_layer": {"molecules_per_nm²": 4.51, "cell_Å": [[6.32, 3.705, 0.0], [-5.65, 3.705, 0.0], [0.0, 0.0, 36.0]], "atoms_Å": ["O -3.97 3.23 1.00 held", "O 5.03 4.15 1.45 held", "O -1.21 4.24 1.54 held", "Zr -2.44 2.35 1.90 held", "O 2.58 4.36 1.93 held", "Zr 3.83 2.60 2.15 held", "Zr 0.66 3.83 2.43 held", "O 1.80 2.03 2.14 held", "Zr 0.59 0.35 2.43 held", "O 0.23 5.85 2.95 held", "O -0.56 2.26 3.15 held", "O -3.38 3.10 3.50 held", "O 3.77 2.98 4.14", "O 1.05 3.91 4.52", "O 0.25 0.32 4.76", "Zr -0.11 5.78 5.07", "O -1.41 4.17 5.21", "Zr -0.27 2.32 5.32", "Zr -3.37 3.56 5.52", "O -2.22 1.72 5.61", "Zr 2.81 3.86 5.79", "O 1.81 1.88 6.10", "O 1.64 5.68 6.31", "O 4.53 2.91 6.66", "O -0.22 2.83 7.37", "O -3.01 3.56 7.70", "O 2.51 3.83 7.94", "Zr 1.47 1.78 8.22", "O 0.20 0.19 8.46", "Zr 2.03 5.80 8.56", "Zr 4.53 3.25 8.69", "O 0.10 5.22 8.87", "Zr -1.22 3.67 8.99", "O -2.13 1.65 9.23", "O -2.39 5.41 9.22", "O 0.51 2.69 9.88", "O 3.78 -0.06 11.15", "P 2.30 -0.24 11.63", "O 1.55 -1.14 10.61", "O 1.52 1.07 11.84", "C 2.37 -1.16 13.18", "C 2.78 -0.48 14.47", "C 4.07 -0.69 14.98", "C 4.41 -0.25 16.26", "C 3.47 0.43 17.04", "C 2.21 0.69 16.52", "C 1.86 0.24 15.25", "H 0.31 0.69 12.48", "H 3.07 -1.98 12.98", "H 1.36 -1.60 13.29", "H 4.80 -1.27 14.39", "H 5.41 -0.46 16.65", "H 3.74 0.76 18.05", "H 1.47 1.24 17.12", "H 0.86 0.42 14.86", "O 4.46 3.47 10.93", "P 4.79 3.05 12.36", "O 5.77 4.05 13.02", "O 5.46 1.61 12.41", "C 3.32 2.97 13.41", "C 3.47 3.39 14.86", "C 2.39 4.02 15.49", "C 2.47 4.41 16.83", "C 3.64 4.17 17.56", "C 4.71 3.52 16.94", "C 4.62 3.13 15.61", "H 4.88 0.90 11.99", "H 2.98 1.93 13.37", "H 2.51 3.54 12.92", "H 1.47 4.21 14.93", "H 1.62 4.92 17.30", "H 3.71 4.50 18.60", "H 5.63 3.32 17.50", "H 5.46 2.60 15.15", "H 0.76 2.25 10.73", "H -2.10 1.48 10.21"]}, "run_times": ["rev-vdW-DF2 relaxation of a molecule in VASP, with the learned potential PET-MAD-S choosing the steps, 4 runs (20 atoms): 367 to 584 s each on 32 vCPUs (AMD EPYC).", "single points of a molecule in VASP, in rev-vdW-DF2, optB88-vdW, BEEF-vdW (20 atoms): 721 s on 32 vCPUs (AMD EPYC).", "single points of a molecule in VASP, in r²SCAN+rVV10 (20 atoms): 303 s on 32 vCPUs (AMD EPYC).", "search over packings with the learned potential PET-MAD-S and D3, 10 runs (62 to 76 atoms): 543 to 1,129 s each on 32 vCPUs (AMD EPYC, Intel Xeon).", "rev-vdW-DF2 relaxation in VASP, with the learned potential PET-MAD-S choosing the steps, 7 runs (56 to 76 atoms): 353 to 589 s each on 32 vCPUs (AMD EPYC, Intel Xeon).", "rev-vdW-DF2 relaxation in VASP, with the learned potential PET-MAD-S choosing the steps, 3 runs (36 atoms): 635 to 885 s each on 16 vCPUs (AMD EPYC, Intel Xeon).", "single points in VASP, in rev-vdW-DF2, optB88-vdW, BEEF-vdW, 2 runs (56 to 76 atoms): 423 to 562 s each on 32 vCPUs (AMD EPYC).", "single points in VASP, in r²SCAN+rVV10, 3 runs (36 to 76 atoms): 521 to 831 s each on 32 vCPUs (AMD EPYC).", "single points in VASP, in rev-vdW-DF2, with spin, 2 runs (56 to 76 atoms): 381 to 497 s each on 32 vCPUs (AMD EPYC).", "single points in VASP, in rev-vdW-DF2, optB88-vdW, BEEF-vdW (36 atoms): 695 s on 16 vCPUs (Intel Xeon).", "search over packings with the learned potential PET-MAD-S and D3, 10 runs (49 to 56 atoms): 247 to 563 s each on 16 vCPUs (AMD EPYC, Intel Xeon)."]}